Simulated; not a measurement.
{"reaction": "RuOF4 + Si2H6 → Ru(SiH3O)(SiH3)F4", "what": "Addition in the gas: the Si–SiH3 bond of Si2H6 adds across Ru=O, with SiH3 going to Ru.", "about": "One reaction of two uncharged molecules in the gas. The first is a precursor for atomic layer or chemical vapour deposition, a fragment of one or the product of its earlier exchanges, and the other a co-reactant, etchant, by-product or radical that it may meet. Such reactions run where doses overlap, and are only analogues of those on a surface. The reaction was listed by rule, so the same pair may react faster in another way, and its molecules may never have been made. Each is taken as a monomer, though some, such as BH3 and many of Al's, dimerise. Formulas show which atoms are joined, and no multiple bonds.", "method": {"program": "PySCF 2.15.1, in Gaussian basis sets with density fitting. Elements beyond Kr have scalar-relativistic core potentials, and lighter ones no relativity.", "search": "The learned potential OrbMol-v2 searched each molecule's shapes, conformers and spins. It sought the path from random guesses with the bonds half made, and by drawing the free molecules together, and followed each saddle down on both sides. Isomers of one complex are taken to interconvert freely.", "structures": "The lowest few forms of each molecule and the lowest path's saddles were relaxed in ωB97X-D3(BJ), in def2-TZVP with def2-SVP on C and H. So were that path's intermediates, and the reactants' complex and the deepest one where the potential binds them by over 34 kJ/mol, in one whole spin. That functional also gave the harmonic vibrations (by finite differences), the dipoles, the Mayer bond orders and the Hirshfeld charges, whose free atoms are spherical, spin-restricted Hartree–Fock ones."}, "no_result": "No minimum was found in which Ru(SiH3O)(SiH3)F4 stays as it's written. In ωB97X-D3(BJ) the lowest of its 6 starts relaxed to a form in which a new F–Si bond has formed. So no path was sought.", "run_times": ["search over shapes, conformers and spins, with the learned potential OrbMol-v2, 3 runs (6 to 14 atoms): 16 to 77 s each on 4 vCPUs (AMD EPYC, Intel Xeon).", "ωB97X-D3(BJ) relaxations and vibrations, and single points in four functionals, in PySCF, 2 runs (6 to 14 atoms): 3,253 to 6,042 s each on 16 vCPUs (AMD EPYC).", "ωB97X-D3(BJ) relaxations and vibrations, and single points in four functionals, in PySCF (8 atoms): 60 s on 4 vCPUs (AMD EPYC)."]}